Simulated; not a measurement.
{"formula": "GdO2", "space_group": "C2/m", "property": "pair of antisites", "of": {"defect": "Gd and O on each other's sites", "ends_as": "another defect, in which an exchanged atom lies far from the site that it was given", "charge": 0}, "method": {"name": "r²SCAN supercell, relaxed in a fixed cell", "program": "dft", "known_error": "It wasn't checked against measurement; in our tests larger cells changed it by up to 0.52 eV, and may change it by more where the two atoms aren't neighbours or leave their sites."}, "notes": ["Two nearby atoms of unlike elements, from among Gd and O, were exchanged in an antiferromagnetic supercell of 72 atoms that repeats every 10.1 Å, and all atoms were relaxed in the fixed cell.", "Only the neutral defect was calculated, though in a crystal with a gap a charged one may cost less.", "An element's sites are numbered in the order in which the structure lists them.", "The remaining notes are on the crystal's structure and ground state.", "The gap in r²SCAN is typically 20 to 30% too narrow, by our tests.", "r²SCAN can choose the wrong magnetic order, or give one to a crystal that really has none."], "caution": "Some of these results are doubtful; see the notes after them.", "values": {"energy_to_exchange_two_nearby_atoms_eV": 9.08}, "structure": {"cell": {"a": 6.587, "b": 3.901, "c": 6.342, "beta": 97.88}, "sites": [["Gd", "4i", 0.1968, 0, 0.2301], ["O", "4i", 0.1507, 0, 0.8576], ["O", "4i", 0.4182, 0, 0.5698]], "relaxed_in": "r²SCAN", "starting_structure": "a guess, made by putting other elements into another crystal's structure, and relaxing or resizing it with learned potentials"}, "ground_state": {"method": "r²SCAN", "program": "dft", "energy_above_hull_meV_per_atom": 0, "magnetic_order": "antiferromagnetic"}, "notes_on_the_results": {"notes": ["The cheapest pair that stays exchanged is Gd–O1 (4.41 Å), whose exchange takes 9.08 eV.", "The exchanged O ends 2.0 Å and the exchanged Gd ends 2.0 Å from the site that it was given, so the energy is that of what the swap turns into, and not of a plain pair of antisites. The distances that shorten by 0.4 Å or more, to under 3.6 Å, are 2 Gd–Gd from 4.53 to 3.09 Å, 1 Gd–O from 2.71 to 2.14 Å, 1 Gd–O from 3.90 to 2.15 Å, 1 Gd–O from 2.85 to 2.22 Å, 1 Gd–Gd from 3.92 to 3.34 Å, 2 Gd–Gd from 4.53 to 3.39 Å and 34 more, which may include new bonds. In all, 4 O and 2 Gd move by 1.0 to 2.1 Å.", "The exchanged atoms' moments: Gd +6.8 μB, against +6.9 on its own site. Each is counted in a sphere whose size follows the atom's shortest bond, so part of a change can come from that. The crystal's gap in r²SCAN is 3.92 eV, and the swap leaves no level deep in it, and no free electrons or holes. Its empty levels lie down to about 0.2 eV under the conduction band.", "One Gd lies 5.9 Å away, about as far as the supercell reaches, yet its bond to one O, which is 5.0 Å from the defect, goes from 2.34 to 2.53 Å. So the distortion may be that of the defect and its copies together, and a lone one's may differ. A learned potential (PET-OMat) gave DFT its first guess, and found no other low minimum by pushing the atoms around this pair, leaving aside any in which it goes back. Gd–O2 (2.68 Å), Gd–O1 (2.28 Å), Gd–O2 (2.43 Å), Gd–O2 (2.50 Å), Gd–O1 (2.34 Å), Gd–O1 (2.30 Å), Gd–O1 (4.52 Å) and Gd–O2 (3.59 Å) don't count, since on relaxing one of the two atoms goes back to its own site. But the exchange of Gd–O1 (4.52 Å) then leaves another defect, with an atom of O 2.2 Å from the nearest O site. That takes only about 2.6 eV, on the relaxation's k-points and with no further check, so the crystal may disorder more easily than its swap suggests. Further pairs were relaxed only with that potential, which puts Gd–O1 (4.47 Å) higher, though it can misrank them, but can't rule out Gd–O1 (4.55 Å), Gd–O1 (4.03 Å) and Gd–O1 (4.50 Å). The relaxation kept any symmetry that the pair has, which may be all that stops its atoms from going back."]}, "run_times": {"this_property": ["The learned potential PET-OMat, relaxations of a supercell with an antisite pair, 2 runs (72 atoms): 38 s (6 defect positions) and 2.0 min (7 defect positions) on 16 vCPUs (Intel Xeon).", "r²SCAN relaxation in a fixed cell, 10 runs (72 atoms, 8 k-points, spin-polarised): from 1.8 min (6 steps) to 14 min (49 steps) on 16 vCPUs (AMD EPYC), summing to 68 min.", "r²SCAN single point, 10 runs (72 atoms, spin-polarised): from 48 s (8 k-points) to 2.5 min (3×3×3 k-mesh) on 16 vCPUs (AMD EPYC), summing to 11 min.", "r²SCAN single point, 2 runs (6 atoms, spin-polarised): 13 s (96 k-points) and 29 s (324 k-points) on 4 vCPUs (AMD EPYC).", "Together these used 22 vCPU-hours.", "Its runs, timed or not, include those on the perfect crystal."]}}